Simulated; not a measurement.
{"formula": "Ga2P3O9F3", "space_group": "P6_3/m", "property": "elastic stiffness", "method": {"name": "r²SCAN, from the stresses under strains of about 1% with the atoms relaxed, at 0 K", "program": "dft", "known_error": "In our tests of r²SCAN on semiconductors and insulators without moments, the bulk modulus was typically 6% from the measured one (167 crystals), and the shear modulus 4%, mostly too high (57)."}, "notes": ["The constants are the independent ones, in Voigt's notation, with x along a and y in the plane of a and b.", "The first three moduli are a polycrystal's, as Hill's means of Reuss's and Voigt's bounds, and they give the sound speeds and the Debye temperature. The hydrostatic bulk modulus is a single crystal's, in the limit of zero pressure. The minimum conductivity is Cahill's estimate of what vibrations alone would carry in the same solid fully disordered, at high temperature, and isn't the crystal's.", "An elastically stable crystal can still have unstable vibrations.", "The remaining notes are on the crystal's structure and ground state.", "The gap in r²SCAN is typically 20 to 30% too narrow, by our tests."], "structure": {"cell": {"a": 8.246, "c": 7.247}, "sites": [["Ga", "4f", "1/3", "2/3", 0.0495], ["P", "6h", 0.3742, 0.0435, 0.25], ["O", "6h", 0.1381, 0.5226, 0.25], ["O", "12i", 0.1533, 0.7039, 0.5744], ["F", "6h", 0.0253, 0.1893, 0.25]], "relaxed_in": "r²SCAN", "starting_structure": "a guess, made by putting other elements into another crystal's structure, and relaxing or resizing it with learned potentials"}, "values": {"bulk_modulus_GPa": 34.4, "shear_modulus_GPa": 30.7, "young_modulus_GPa": 71.0, "poisson_ratio": 0.16, "elastically_stable": true, "elastic_constants_GPa": {"C11": 67.9, "C12": -5.6, "C13": 16.9, "C33": 158, "C44": 20.4}, "density_g_per_cm3": 3.37, "hydrostatic_bulk_modulus_GPa": 29.9, "bulk_modulus_bounds_GPa": [29.9, 38.9], "shear_modulus_bounds_GPa": [28.2, 33.2], "universal_anisotropy_index": 1.2, "bulk_over_shear_modulus": 1.12, "young_moduli_along_x_y_z_GPa": [65.3, 65.3, 149], "linear_compressibilities_along_x_y_z_per_TPa": [15.2, 15.2, 3.07], "longitudinal_sound_speed_km_per_s": 4.73, "transverse_sound_speed_km_per_s": 3.02, "mean_sound_speed_km_per_s": 3.32, "debye_temperature_K": 425, "minimum_lattice_thermal_conductivity_W_per_m_K": 1.1}, "ground_state": {"method": "r²SCAN", "program": "dft", "energy_above_hull_meV_per_atom": 0, "magnetic_order": "none"}, "run_times": {"this_property": ["r²SCAN relaxation in a fixed cell for the elastic constants, 5 runs (34 atoms, 4×4×4 k-mesh): from 12 s (2 steps) to 52 s (6 steps) on 16 vCPUs (AMD EPYC), summing to 2.4 min."]}}